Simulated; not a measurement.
{"material": "Pnma Ba₃GeO(010) on Ia-3 Lu₂O₃(100)", "family": "junctions of semiconductors and insulators", "design": {"substrate": "Lu2O3", "film": "Ba3GeO", "fit": 1}, "method": "One abrupt interface between two stoichiometric slabs in vacuum, at 0 K, with the film strained to the substrate. Indices are on the axes of each space group's standard setting. Each crystal was relaxed beforehand in r²SCAN+rVV10 in VASP. The learned potential PET-MAD ranked its faces and endings, and with D3 chose the arrangement, and but for magnetic metals and some other magnets set the film's thinning and inner displacements and each slab's far face, which DFT holds as they are. r²SCAN+rVV10 in our DFT code (PAW, 480 eV, dipole correction) relaxed up to 6 Å on each side of the interface, and the same atoms of each slab alone, for up to three pairs of endings. The values are those of the pair with the highest work of separation less the cost of its two cuts, which is the potential's less what the bare slabs gain in DFT. Band edges are those of the unstrained bulk crystals in HSE06, plus any spin–orbit shift from r²SCAN in VASP, lined up by the atoms' potentials in each slab's middle, and followed to the interface along any field there.", "check_against_measurements": {"summary": "The valence offsets were compared with published measurements on 103 pairs, whatever face was measured, and the conduction offsets on 40, many of them derived from measured gaps. They were 0.91 and 0.93 eV off (root mean square). Half of the valence offsets were within 0.38 eV, but 19 missed by over 1 eV, and the worst by 3.9 eV. Sorted afterwards, those with a face that is said to be made neutral by a partly filled plane, or with a warning of a field, did no better than predicting no change, and those with a gap of over 6 eV were about 1.2 eV off. The work and the dipole are unchecked. About a fifth of the library was added after this comparison: most of its magnets, ordered alloys and semimetals, every crystal of over 24 atoms, and those with Pr, Nd or a noble gas.", "properties": {"valence offset": {"bar": "missed, with a mean error in a change of 0.92 eV, against a bar of 0.35 and 1.76 for predicting no change", "least_change_taken_as_resolved": "0.95 eV"}, "conduction offset": {"bar": "missed, with a mean error in a change of 0.70 eV, against a bar of 0.35 and 1.42 for predicting no change", "least_change_taken_as_resolved": "0.95 eV"}}}, "warnings": ["The 4f electrons of Lu are held in the core, as for a trivalent atom, by pslibrary's PAW files with an added f projector that was set by agreement with VASP.", "Only those faces of Lu₂O₃ that have small cells were tried, so it may have one of lower energy.", "Nothing tests how far the two crystals would react in time, or whether this interface could be grown. Other faces, endings or oxygen contents can give very different values."], "caution": "Some of these results are doubtful; see the notes after them.", "substrate": {"formula": "Lu2O3", "space_group": "Ia-3", "face": "(100)", "cells_in_the_ending": 1, "outer_planes_before_relaxing": "O, Lu₂ at 1.2 Å, Lu₂ at 1.6 Å, O₇ at 2.4 Å (the cut goes through a plane of O₈, and leaves it partly filled, with O)", "on_the_relaxed_bare_face": "each element's outermost atom lies at a depth of 0.0 Å for O and 1.2 Å for Lu", "hse06_gap_eV": 5.72, "r2scan_rvv10_gap_without_spin_orbit_coupling_eV": 4.64, "spin_orbit_coupling_included": true, "bare_ionisation_energy_eV": 5.89, "bare_electron_affinity_eV": 0.17}, "film": {"formula": "Ba3GeO", "space_group": "Pnma", "face": "(010)", "cells_in_the_ending": 1, "outer_planes_before_relaxing": "O, Ba₂ at 0.4 Å, Ba₂Ge₂ at 2.7 Å (the cut goes through a plane of O₂, and leaves it partly filled, with O)", "on_the_relaxed_bare_face": "each element's outermost atom lies at a depth of 0.0 Å for Ba, 0.2 Å for O and 2.4 Å for Ge", "note": "The lattice lengths are the unstrained crystal's, and the bare levels the strained film's.", "hse06_gap_eV": 0.58, "r2scan_rvv10_gap_without_spin_orbit_coupling_eV": 0.47, "spin_orbit_coupling_included": true, "bare_ionisation_energy_eV": 2.28, "bare_electron_affinity_eV": 1.7}, "fit": "2 cells of Ba₃GeO(010) on 1 of Lu₂O₃(100), with [101] along [001], in 104.8 Å² and 260 atoms; the film is strained by −3.6% and −4.5% in the plane and +3.3% along its normal", "values": {"valence_offset_eV": 4.29, "conduction_offset_eV": -0.84, "work_of_separation_J_per_m2": 2.03, "shortest_distance_across_A": 2.12, "interface_dipole_eV": 0.68, "alignment": "straddling (type I), with the lower conduction edge in Ba₃GeO and the higher valence edge in Ba₃GeO"}, "standard_errors": {"work_of_separation_J_per_m2": 0.08, "valence_offset_eV": 0.18, "conduction_offset_eV": 0.18, "interface_dipole_eV": 1.09, "shortest_distance_across_A": 0.02}, "definitions": {"valence_offset_eV": "The film's valence edge less the substrate's.", "conduction_offset_eV": "The film's conduction edge less the substrate's.", "work_of_separation_J_per_m2": "The energy to part the interface into two relaxed slabs, with the film still strained.", "shortest_distance_across_A": "The shortest distance between an atom of the substrate and one of the film.", "interface_dipole_eV": "How far joining raises the film's levels against the substrate's, from where a common vacuum level puts them.", "standard_errors": "Rough allowances for tied endings, a field in a slab, charge in r²SCAN's bands or a semimetal's gap on the k-mesh. They aren't statistical, and leave out the method's own error."}, "search": ["the learned potential PET-MAD, with D3's dispersion, relaxed 96 placings of 2 pairs of endings, and has a work of separation of 2.00 J/m² for this one", "Lu₂O₃ ends, before relaxing and in one cell of its face, in O, Lu₂ at 1.2 Å, Lu₂ at 1.6 Å, O₇ at 2.4 Å (the cut goes through a plane of O₈, and leaves it partly filled, with O)", "Ba₃GeO ends, before relaxing and in one cell of its face, in O, Ba₂ at 0.4 Å, Ba₂Ge₂ at 2.7 Å (the cut goes through a plane of O₂, and leaves it partly filled, with O)"], "other_endings": ["in the same DFT with Lu₂O₃ ending in O₂, Lu₂ at 1.2 Å, Lu₂ at 1.6 Å, O₆ at 2.4 Å (the cut goes through a plane of O₈, and leaves it partly filled, with O₂), which ranks 0.09 J/m² behind: valence offset +4.04 eV, conduction offset −1.10 eV, dipole −1.49 eV and work of separation 1.87 J/m², with a bare ionisation energy of 7.80 eV for Lu₂O₃ and O–Lu nearest across (its joined cell's furthest atom, of Ba, moved 0.77 Å; less sure, for next to no gap in the joined cell, states deep in a bare slab's gap and a rearranged bare slab)", "another pair of endings ties with the first, in this ranking or in the potential's alone, so its values could have come first"], "bonding": "shortest distance across 2.12 Å (O–Lu, the film's atom first); contacts within 1.17 times their covalent radii and 0.7 Å of both atoms' shortest: O–Lu 2.9 per nm² at 2.12–2.23 Å, Ba–O 10.5 per nm² at 2.54–3.00 Å, Ba–Lu 1.0 per nm² at 4.17 Å", "structure": {"cell_A": [[10.239, 0.0, 0.0], [0.0, 10.239, 0.0], [0.0, 0.0, 64.0]], "symbols": "O Lu Lu Lu Lu O O O O O O O O O O O Lu Lu Lu Lu Lu Lu Lu Lu O O O O O O O O O O O O Lu Lu Lu Lu Lu Lu Lu Lu O O O O O O O O O O O O Lu Lu Lu Lu Lu Lu Lu Lu O O O O O O O O O O O O Lu Lu Lu Lu Lu Lu Lu Lu O O O O O O O O O O O O Lu Lu Lu Lu Lu Lu Lu Lu O O O O O O O O O O O O Lu Lu Lu Lu Lu Lu Lu Lu O O O O O O O O O O O O Lu Lu Lu Lu Lu Lu Lu Lu O O O O O O O O O O O Lu Lu Lu Lu O O Ba Ba Ba Ba Ge Ge Ba Ba O O Ba Ba Ba Ba Ge Ge Ba Ba O O Ba Ba Ba Ba Ge Ge Ba Ba O O Ba Ba Ba Ba Ge Ge Ba Ba O O Ba Ba Ba Ba Ge Ge Ba Ba O O Ba Ba Ba Ba Ge Ge Ba Ba O O Ba Ba Ba Ba Ge Ge Ba Ba O O Ba Ba Ba Ba Ge Ge Ba Ba O O Ba Ba Ba Ba Ge Ge Ba Ba O O Ba Ba Ba Ba Ge Ge Ba Ba O", "substrate_atoms": 160, "positions_from_the_learned_potential_A": [[8.64, 6.4, 7.16], [4.77, 7.44, 8.37], [9.75, 7.62, 8.37], [2.53, 0.13, 8.7], [7.92, 5.1, 8.62], [1.36, 8.55, 9.1], [9.25, 3.62, 9.37], [6.37, 6.76, 9.32], [3.85, 1.58, 9.34], [3.63, 6.19, 9.42], [8.79, 9.01, 9.45], [6.96, 0.85, 9.59], [6.46, 4.0, 9.8], [1.24, 1.13, 9.9], [9.1, 6.34, 9.93], [4.07, 9.03, 9.46], [7.63, 7.8, 10.8], [7.76, 2.46, 10.55], [2.67, 2.43, 10.86], [2.55, 7.62, 10.76], [5.29, 0.43, 10.59], [10.12, 4.73, 10.92], [10.18, 9.93, 10.77], [5.22, 5.33, 10.78], [9.19, 1.22, 11.85], [4.03, 3.87, 11.82], [6.14, 9.03, 11.82], [1.13, 6.34, 11.77], [3.58, 1.1, 12.15], [1.57, 9.1, 12.08], [6.69, 6.24, 12.14], [8.69, 4.01, 12.2], [3.88, 6.68, 12.24], [6.37, 1.62, 12.22], [8.98, 8.69, 12.29], [1.26, 3.55, 12.15], [2.58, 5.12, 13.03], [7.64, 0.05, 13.02], [9.9, 2.55, 13.38], [0.33, 7.69, 13.36], [5.44, 7.68, 13.36], [4.82, 2.54, 13.37], [7.67, 5.12, 13.72], [2.56, 10.23, 13.7], [6.35, 3.56, 14.5], [3.89, 8.68, 14.5], [1.23, 1.56, 14.5], [9.01, 6.68, 14.5], [6.68, 9.13, 14.62], [8.68, 1.11, 14.62], [3.56, 4.01, 14.62], [1.56, 6.23, 14.62], [1.11, 9.01, 14.96], [6.23, 6.35, 14.96], [4.01, 1.23, 14.96], [9.13, 3.89, 14.96], [2.56, 2.56, 15.95], [2.56, 7.68, 15.95], [7.68, 7.68, 15.95], [7.68, 2.56, 15.95], [0.0, 5.46, 15.95], [5.12, 9.9, 15.95], [5.12, 4.78, 15.95], [0.0, 0.34, 15.95], [4.01, 6.35, 16.95], [9.13, 9.01, 16.95], [1.11, 3.89, 16.95], [6.23, 1.23, 16.95], [8.68, 6.23, 17.28], [6.68, 4.01, 17.28], [1.56, 1.11, 17.28], [3.56, 9.13, 17.28], [9.01, 1.56, 17.4], [1.23, 6.68, 17.4], [3.89, 3.56, 17.4], [6.35, 8.68, 17.4], [7.68, 0.0, 18.17], [2.56, 5.12, 18.17], [4.78, 7.68, 18.51], [5.46, 2.56, 18.51], [0.34, 2.56, 18.51], [9.9, 7.68, 18.51], [2.56, 0.0, 18.85], [7.68, 5.12, 18.85], [1.23, 8.68, 19.62], [9.01, 3.56, 19.62], [6.35, 6.68, 19.62], [3.89, 1.56, 19.62], [1.56, 4.01, 19.74], [3.56, 6.23, 19.74], [8.68, 9.13, 19.74], [6.68, 1.11, 19.74], [6.23, 3.89, 20.08], [1.11, 1.23, 20.08], [9.13, 6.35, 20.08], [4.01, 9.01, 20.08], [7.68, 7.68, 21.07], [7.68, 2.56, 21.07], [2.56, 2.56, 21.07], [2.56, 7.68, 21.07], [5.12, 0.34, 21.07], [0.0, 4.78, 21.07], [0.0, 9.9, 21.07], [5.12, 5.46, 21.07], [9.13, 1.23, 22.07], [4.01, 3.89, 22.07], [6.23, 9.01, 22.07], [1.11, 6.35, 22.07], [3.56, 1.11, 22.4], [1.56, 9.13, 22.4], [6.68, 6.23, 22.4], [8.68, 4.01, 22.4], [3.89, 6.68, 22.52], [6.35, 1.56, 22.52], [9.01, 8.68, 22.52], [1.23, 3.56, 22.52], [2.57, 5.1, 23.27], [7.66, 0.02, 23.28], [9.91, 2.56, 23.63], [0.35, 7.7, 23.63], [5.42, 7.71, 23.63], [4.78, 2.54, 23.62], [7.7, 5.15, 23.98], [2.59, 10.2, 23.98], [6.34, 3.59, 24.7], [3.9, 8.66, 24.87], [1.25, 1.52, 24.76], [9.03, 6.7, 24.92], [6.62, 9.24, 24.93], [8.66, 1.12, 24.86], [3.53, 3.97, 24.88], [1.6, 6.23, 24.86], [1.12, 8.99, 25.24], [6.21, 6.41, 25.21], [4.06, 1.19, 25.23], [9.14, 3.89, 25.26], [2.61, 2.49, 26.18], [2.63, 7.64, 26.28], [7.63, 7.89, 26.13], [7.59, 2.54, 26.17], [0.15, 5.48, 26.14], [5.04, 9.94, 26.47], [5.11, 4.83, 26.15], [10.19, 0.31, 26.15], [3.86, 6.15, 27.24], [9.09, 9.04, 27.15], [1.18, 3.9, 27.14], [6.17, 1.31, 27.52], [6.83, 4.25, 27.44], [1.39, 1.13, 27.75], [3.48, 9.08, 27.75], [8.88, 1.56, 27.61], [1.12, 6.61, 27.75], [3.91, 3.23, 27.73], [6.46, 8.64, 27.78], [7.76, 10.21, 28.58], [2.6, 4.93, 28.63], [5.79, 3.2, 28.87], [0.18, 2.64, 28.47], [1.52, 3.45, 29.86], [10.04, 9.03, 56.84], [2.08, 9.15, 56.63], [9.53, 6.82, 56.72], [5.19, 8.96, 54.34], [9.32, 9.91, 54.63], [1.76, 6.84, 54.4], [2.14, 1.41, 54.35], [9.5, 6.84, 52.07], [2.13, 9.05, 52.1], [4.76, 9.33, 51.73], [9.81, 9.4, 51.55], [0.02, 1.68, 51.21], [7.29, 9.76, 51.2], [4.36, 9.64, 48.85], [10.14, 9.0, 48.85], [7.48, 1.79, 48.85], [7.4, 6.98, 48.85], [7.29, 9.77, 46.51], [0.02, 1.69, 46.5], [9.85, 9.36, 46.09], [4.73, 9.36, 46.09], [2.17, 8.96, 45.67], [9.45, 6.8, 45.68], [5.11, 9.09, 43.32], [9.57, 9.74, 43.32], [1.98, 6.69, 43.33], [2.07, 1.51, 43.33], [9.44, 6.8, 40.97], [2.17, 8.95, 40.98], [4.73, 9.36, 40.57], [9.85, 9.36, 40.56], [0.02, 1.68, 40.15], [7.29, 9.76, 40.14], [4.36, 9.64, 37.8], [10.14, 9.0, 37.79], [7.48, 1.79, 37.8], [7.4, 6.98, 37.8], [7.29, 9.77, 35.45], [0.02, 1.69, 35.44], [9.83, 9.37, 35.09], [4.73, 9.42, 34.99], [2.12, 8.9, 34.49], [9.55, 6.82, 34.54], [4.99, 9.42, 32.37], [9.32, 9.96, 32.19], [1.89, 6.92, 31.85], [2.07, 1.46, 32.81], [8.73, 6.69, 30.02], [1.12, 8.79, 29.05], [8.96, 9.08, 29.95], [4.92, 3.91, 56.84], [7.2, 4.03, 56.63], [4.41, 1.7, 56.72], [0.07, 3.84, 54.34], [4.2, 4.79, 54.63], [6.88, 1.72, 54.4], [7.26, 6.53, 54.35], [4.38, 1.72, 52.07], [7.25, 3.93, 52.1], [9.88, 4.21, 51.73], [4.69, 4.28, 51.55], [5.14, 6.8, 51.21], [2.17, 4.64, 51.2], [9.48, 4.52, 48.85], [5.02, 3.88, 48.85], [2.36, 6.91, 48.85], [2.28, 1.86, 48.85], [2.17, 4.65, 46.51], [5.14, 6.81, 46.5], [4.73, 4.24, 46.09], [9.85, 4.24, 46.09], [7.29, 3.84, 45.67], [4.33, 1.68, 45.68], [10.23, 3.97, 43.32], [4.45, 4.62, 43.32], [7.1, 1.57, 43.33], [7.19, 6.62, 43.33], [4.32, 1.68, 40.97], [7.29, 3.83, 40.98], [9.85, 4.24, 40.57], [4.73, 4.24, 40.56], [5.14, 6.8, 40.15], [2.17, 4.64, 40.14], [9.48, 4.52, 37.8], [5.02, 3.88, 37.79], [2.36, 6.91, 37.8], [2.28, 1.86, 37.8], [2.17, 4.65, 35.45], [5.14, 6.81, 35.44], [4.81, 4.28, 35.07], [9.84, 4.26, 34.98], [7.33, 3.86, 34.27], [4.31, 1.75, 34.93], [0.33, 3.96, 32.03], [4.4, 4.67, 32.16], [6.99, 1.88, 31.24], [7.01, 6.94, 32.67], [3.18, 1.46, 29.78], [4.91, 7.34, 29.25], [4.57, 4.77, 29.73]], "relaxed_positions_A": [[8.64, 6.4, 7.16], [4.77, 7.44, 8.37], [9.75, 7.62, 8.37], [2.53, 0.13, 8.7], [7.92, 5.1, 8.62], [1.36, 8.55, 9.1], [9.25, 3.62, 9.37], [6.37, 6.76, 9.32], [3.85, 1.58, 9.34], [3.63, 6.19, 9.42], [8.79, 9.01, 9.45], [6.96, 0.85, 9.59], [6.46, 4.0, 9.8], [1.24, 1.13, 9.9], [9.1, 6.34, 9.93], [4.07, 9.03, 9.46], [7.63, 7.8, 10.8], [7.76, 2.46, 10.55], [2.67, 2.43, 10.86], [2.55, 7.62, 10.76], [5.29, 0.43, 10.59], [10.12, 4.73, 10.92], [10.18, 9.93, 10.77], [5.22, 5.33, 10.78], [9.19, 1.22, 11.85], [4.03, 3.87, 11.82], [6.14, 9.03, 11.82], [1.13, 6.34, 11.77], [3.58, 1.1, 12.15], [1.57, 9.1, 12.08], [6.69, 6.24, 12.14], [8.69, 4.01, 12.2], [3.88, 6.68, 12.24], [6.37, 1.62, 12.22], [8.98, 8.69, 12.29], [1.26, 3.55, 12.15], [2.58, 5.12, 13.03], [7.64, 0.05, 13.02], [9.9, 2.55, 13.38], [0.33, 7.69, 13.36], [5.44, 7.68, 13.36], [4.82, 2.54, 13.37], [7.67, 5.12, 13.72], [2.56, 10.23, 13.7], [6.35, 3.56, 14.5], [3.89, 8.68, 14.5], [1.23, 1.56, 14.5], [9.01, 6.68, 14.5], [6.68, 9.13, 14.62], [8.68, 1.11, 14.62], [3.56, 4.01, 14.62], [1.56, 6.23, 14.62], [1.11, 9.01, 14.96], [6.23, 6.35, 14.96], [4.01, 1.23, 14.96], [9.13, 3.89, 14.96], [2.56, 2.56, 15.95], [2.56, 7.68, 15.95], [7.68, 7.68, 15.95], [7.68, 2.56, 15.95], [0.0, 5.46, 15.95], [5.12, 9.9, 15.95], [5.12, 4.78, 15.95], [0.0, 0.34, 15.95], [4.01, 6.35, 16.95], [9.13, 9.01, 16.95], [1.11, 3.89, 16.95], [6.23, 1.23, 16.95], [8.68, 6.23, 17.28], [6.68, 4.01, 17.28], [1.56, 1.11, 17.28], [3.56, 9.13, 17.28], [9.01, 1.56, 17.4], [1.23, 6.68, 17.4], [3.89, 3.56, 17.4], [6.35, 8.68, 17.4], [7.68, 0.0, 18.17], [2.56, 5.12, 18.17], [4.78, 7.68, 18.51], [5.46, 2.56, 18.51], [0.34, 2.56, 18.51], [9.9, 7.68, 18.51], [2.56, 0.0, 18.85], [7.68, 5.12, 18.85], [1.23, 8.68, 19.62], [9.01, 3.56, 19.62], [6.35, 6.68, 19.62], [3.89, 1.56, 19.62], [1.56, 4.01, 19.74], [3.56, 6.23, 19.74], [8.68, 9.13, 19.74], [6.68, 1.11, 19.74], [6.23, 3.89, 20.08], [1.11, 1.23, 20.08], [9.13, 6.35, 20.08], [4.01, 9.01, 20.08], [7.68, 7.68, 21.07], [7.68, 2.56, 21.07], [2.56, 2.56, 21.07], [2.56, 7.68, 21.07], [5.12, 0.34, 21.07], [0.0, 4.78, 21.07], [0.0, 9.9, 21.07], [5.12, 5.46, 21.07], [9.13, 1.23, 22.07], [4.01, 3.89, 22.07], [6.23, 9.01, 22.07], [1.11, 6.35, 22.07], [3.56, 1.11, 22.4], [1.56, 9.13, 22.4], [6.68, 6.23, 22.4], [8.68, 4.01, 22.4], [3.89, 6.68, 22.52], [6.35, 1.56, 22.52], [9.01, 8.68, 22.52], [1.23, 3.56, 22.52], [2.57, 5.1, 23.26], [7.67, 0.02, 23.27], [9.9, 2.57, 23.62], [0.35, 7.7, 23.63], [5.44, 7.7, 23.62], [4.77, 2.54, 23.61], [7.69, 5.14, 23.99], [2.59, 10.2, 23.98], [6.34, 3.58, 24.68], [3.92, 8.67, 24.81], [1.24, 1.52, 24.71], [9.03, 6.7, 24.89], [6.63, 9.21, 24.88], [8.65, 1.14, 24.82], [3.54, 3.97, 24.84], [1.6, 6.24, 24.81], [1.13, 9.0, 25.2], [6.23, 6.39, 25.17], [4.04, 1.18, 25.19], [9.15, 3.9, 25.21], [2.61, 2.49, 26.14], [2.64, 7.64, 26.23], [7.62, 7.88, 26.1], [7.61, 2.56, 26.16], [0.18, 5.49, 26.1], [5.06, 9.93, 26.4], [5.11, 4.81, 26.12], [10.2, 0.35, 26.11], [3.88, 6.17, 27.14], [9.06, 9.09, 27.05], [1.19, 3.89, 27.07], [6.2, 1.33, 27.38], [6.83, 4.24, 27.38], [1.43, 1.17, 27.63], [3.48, 9.09, 27.64], [8.94, 1.58, 27.55], [1.18, 6.6, 27.64], [3.96, 3.29, 27.59], [6.44, 8.68, 27.69], [7.75, 10.22, 28.47], [2.65, 4.92, 28.5], [5.76, 3.21, 28.78], [0.25, 2.65, 28.44], [1.62, 3.49, 29.77], [10.02, 9.01, 56.8], [2.06, 9.13, 56.6], [9.51, 6.8, 56.69], [5.17, 8.93, 54.3], [9.29, 9.89, 54.59], [1.73, 6.82, 54.37], [2.12, 1.39, 54.31], [9.48, 6.82, 52.03], [2.1, 9.03, 52.06], [4.74, 9.3, 51.69], [9.79, 9.37, 51.52], [-0.0, 1.66, 51.17], [7.27, 9.74, 51.16], [4.33, 9.62, 48.82], [10.11, 8.98, 48.81], [7.45, 1.77, 48.82], [7.37, 6.96, 48.82], [7.27, 9.74, 46.47], [-0.0, 1.66, 46.46], [9.83, 9.34, 46.05], [4.71, 9.34, 46.05], [2.15, 8.94, 45.63], [9.43, 6.78, 45.64], [5.08, 9.06, 43.29], [9.54, 9.71, 43.29], [1.96, 6.67, 43.29], [2.04, 1.48, 43.29], [9.42, 6.78, 40.94], [2.15, 8.93, 40.94], [4.71, 9.34, 40.53], [9.83, 9.34, 40.52], [-0.0, 1.66, 40.12], [7.27, 9.74, 40.11], [4.33, 9.62, 37.76], [10.11, 8.98, 37.76], [7.45, 1.77, 37.76], [7.37, 6.96, 37.76], [7.27, 9.74, 35.41], [-0.0, 1.66, 35.4], [9.8, 9.35, 35.04], [4.71, 9.4, 34.95], [2.09, 8.9, 34.43], [9.51, 6.81, 34.53], [4.97, 9.38, 32.36], [9.27, 9.9, 32.12], [1.9, 7.03, 31.69], [2.04, 1.47, 32.76], [8.58, 6.63, 29.96], [1.02, 8.78, 28.95], [8.88, 9.08, 29.85], [4.9, 3.89, 56.8], [7.18, 4.01, 56.6], [4.39, 1.68, 56.69], [0.05, 3.81, 54.3], [4.17, 4.77, 54.59], [6.85, 1.7, 54.37], [7.24, 6.51, 54.31], [4.36, 1.7, 52.03], [7.22, 3.91, 52.06], [9.86, 4.18, 51.69], [4.67, 4.25, 51.52], [5.12, 6.78, 51.17], [2.15, 4.62, 51.16], [9.45, 4.5, 48.82], [4.99, 3.86, 48.81], [2.33, 6.89, 48.82], [2.25, 1.84, 48.82], [2.15, 4.62, 46.47], [5.12, 6.78, 46.46], [4.71, 4.22, 46.05], [9.83, 4.22, 46.05], [7.27, 3.82, 45.63], [4.31, 1.66, 45.64], [10.2, 3.94, 43.29], [4.42, 4.6, 43.29], [7.08, 1.55, 43.29], [7.16, 6.6, 43.29], [4.3, 1.66, 40.94], [7.27, 3.81, 40.94], [9.83, 4.22, 40.53], [4.71, 4.22, 40.52], [5.12, 6.78, 40.12], [2.15, 4.62, 40.11], [9.45, 4.5, 37.76], [4.99, 3.86, 37.76], [2.33, 6.89, 37.76], [2.25, 1.84, 37.76], [2.15, 4.62, 35.41], [5.12, 6.78, 35.4], [4.79, 4.26, 35.01], [9.81, 4.24, 34.93], [7.32, 3.83, 34.19], [4.32, 1.75, 34.82], [0.36, 4.0, 31.94], [4.37, 4.67, 32.06], [6.78, 1.87, 31.21], [7.0, 6.89, 32.61], [3.2, 1.39, 29.78], [4.85, 7.39, 29.2], [4.57, 4.79, 29.61]], "largest_force_eV_per_A": 0.062}, "notes_on_the_results": {"known_limit": "Where our DFT code holds a lanthanide's 4f shell in the core, it uses pslibrary's PAW files with an added f projector. That projector was set by agreement with VASP, so a repeat in VASP isn't wholly independent. ", "warnings": ["The slab of Lu₂O₃ carries a field, by which its levels are put 0.80 eV lower at the interface than in its middle. The values are less sure for that.", "Alone, the slab of Lu₂O₃ has states deep in its gap, as a face that isn't fully reconstructed does. Its bare levels, the dipole and the work may therefore be far from a real surface's, and so may the line-up where the crystals hardly bond.", "Alone, the slab of Ba₃GeO has states deep in its gap, as a face that isn't fully reconstructed does. Its bare levels, the dipole and the work may therefore be far from a real surface's, and so may the line-up where the crystals hardly bond.", "The joined cell has rearranged, moving an atom of Ba in Ba₃GeO by 4.4 Å, and another search could end elsewhere.", "The crystals have begun to react or mix, and the values include that. These atoms have lost at least half of their shortest bonds to their own crystal, and are bonded to the other: 1 Ba of Ba₃GeO (from O to O).", "Alone, the slab of Ba₃GeO has rearranged, moving an atom of Ba by 3.4 Å. Its bare levels are that slab's, and the work is measured against it."]}, "run_times": ["structure search with the learned potential PET-MAD and D3 (260 atoms): 1,085 s on 16 vCPUs (AMD EPYC).", "r²SCAN+rVV10 potentials and edges of a bulk crystal in our DFT code (40 atoms): 13 s on 16 vCPUs (AMD EPYC).", "HSE06 band edges of a bulk crystal in our DFT code (40 atoms): 102 s on 60 vCPUs (AMD EPYC).", "r²SCAN+rVV10 potentials and edges of a bulk crystal in our DFT code (20 atoms): 20 s on 16 vCPUs (Intel Xeon).", "HSE06 band edges of a bulk crystal in our DFT code (20 atoms): 7 s on 60 vCPUs (AMD EPYC).", "r²SCAN+rVV10 relaxation of a slab in our DFT code, 5 runs (260 atoms): 2,634 to 5,109 s each on 60 vCPUs (Intel Xeon).", "r²SCAN+rVV10 single point of a slab in our DFT code, 2 runs (260 atoms): 1,982 to 2,658 s each on 60 vCPUs (Intel Xeon).", "r²SCAN+rVV10 relaxation of a slab in our DFT code, 3 runs (100 to 160 atoms): 1,074 to 1,590 s each on 16 vCPUs (Intel Xeon).", "r²SCAN+rVV10 single point of a slab in our DFT code, 3 runs (100 to 160 atoms): 303 to 534 s each on 16 vCPUs (Intel Xeon).", "r²SCAN+rVV10 relaxation of a slab in our DFT code, with no result as it stopped with an error, 10 runs: 3 to 5 s each on 16 vCPUs (Intel Xeon).", "r²SCAN+rVV10 single point of a slab in our DFT code, with no result as it stopped with an error, 4 runs: 4 to 6 s each on 16 vCPUs (AMD EPYC, Intel Xeon)."]}